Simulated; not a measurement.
{"material": "P6₃mc AlN(10-10) on Fm-3m CaO(100)", "family": "junctions of semiconductors and insulators", "design": {"substrate": "CaO", "film": "AlN", "fit": 1}, "method": "One abrupt interface between two stoichiometric slabs in vacuum, at 0 K, with the film strained to the substrate. Indices are on the axes of each space group's standard setting. Each crystal was relaxed beforehand in r²SCAN+rVV10 in VASP. The learned potential PET-MAD ranked its faces and endings, and with D3 chose the arrangement, and but for magnetic metals and some other magnets set the film's thinning and inner displacements and each slab's far face, which DFT holds as they are. r²SCAN+rVV10 in our DFT code (PAW, 480 eV, dipole correction) relaxed up to 6 Å on each side of the interface, and the same atoms of each slab alone, for up to three pairs of endings. The values are those of the pair with the highest work of separation less the cost of its two cuts, which is the potential's less what the bare slabs gain in DFT. Band edges are those of the unstrained bulk crystals in HSE06, plus any spin–orbit shift from r²SCAN in VASP, lined up by the atoms' potentials in each slab's middle, and followed to the interface along any field there.", "check_against_measurements": {"summary": "The valence offsets were compared with published measurements on 103 pairs, whatever face was measured, and the conduction offsets on 40, many of them derived from measured gaps. They were 0.91 and 0.93 eV off (root mean square). Half of the valence offsets were within 0.38 eV, but 19 missed by over 1 eV, and the worst by 3.9 eV. Sorted afterwards, those with a face that is said to be made neutral by a partly filled plane, or with a warning of a field, did no better than predicting no change, and those with a gap of over 6 eV were about 1.2 eV off. The work and the dipole are unchecked. About a fifth of the library was added after this comparison: most of its magnets, ordered alloys and semimetals, every crystal of over 24 atoms, and those with Pr, Nd or a noble gas.", "properties": {"valence offset": {"bar": "missed, with a mean error in a change of 0.92 eV, against a bar of 0.35 and 1.76 for predicting no change", "least_change_taken_as_resolved": "0.95 eV"}, "conduction offset": {"bar": "missed, with a mean error in a change of 0.70 eV, against a bar of 0.35 and 1.42 for predicting no change", "least_change_taken_as_resolved": "0.95 eV"}}}, "known_limit": "Our DFT code often warns that a k-mesh, which is shifted off Γ, lacks the crystal's symmetry. For 107 bulk crystals with that warning, the HSE06 gaps were within 0.1 eV of VASP's. Its effect on the slabs is untested.", "warnings": ["Nothing tests how far the two crystals would react in time, or whether this interface could be grown. Other faces, endings or oxygen contents can give very different values."], "substrate": {"formula": "CaO", "space_group": "Fm-3m", "lattice_lengths_A": [4.793, 4.793, 4.793], "face": "(100)", "cells_in_the_ending": 1, "outer_planes_before_relaxing": "CaO, CaO at 2.4 Å", "on_the_relaxed_bare_face": "each element's outermost atom lies at a depth of 0.0 Å for Ca and 0.0 Å for O", "hse06_gap_eV": 5.31, "r2scan_rvv10_gap_without_spin_orbit_coupling_eV": 4.16, "spin_orbit_coupling_included": false, "bare_ionisation_energy_eV": 5.2, "bare_electron_affinity_eV": -0.12}, "film": {"formula": "AlN", "space_group": "P6_3mc", "lattice_lengths_A": [3.102, 3.102, 4.972], "face": "(10-10)", "cells_in_the_ending": 1, "outer_planes_before_relaxing": "AlN, AlN at 0.9 Å, AlN at 2.7 Å", "on_the_relaxed_bare_face": "each element's outermost atom lies at a depth of 0.0 Å for N and 0.2 Å for Al", "note": "The lattice lengths are the unstrained crystal's, and the bare levels the strained film's.", "hse06_gap_eV": 5.64, "r2scan_rvv10_gap_without_spin_orbit_coupling_eV": 4.88, "spin_orbit_coupling_included": false, "bare_ionisation_energy_eV": 6.81, "bare_electron_affinity_eV": 1.16}, "fit": "3 cells of AlN(10-10) on 4 of CaO(100), with [0001] along [001], in 45.9 Å² and 148 atoms; the film is strained by +3.0% and −3.6% in the plane and +0.2% along its normal", "values": {"valence_offset_eV": 0.93, "conduction_offset_eV": 1.26, "work_of_separation_J_per_m2": 1.27, "shortest_distance_across_A": 1.91, "interface_dipole_eV": 2.54, "alignment": "staggered (type II), with the lower conduction edge in CaO and the higher valence edge in AlN"}, "standard_errors": {}, "definitions": {"valence_offset_eV": "The film's valence edge less the substrate's.", "conduction_offset_eV": "The film's conduction edge less the substrate's.", "work_of_separation_J_per_m2": "The energy to part the interface into two relaxed slabs, with the film still strained.", "shortest_distance_across_A": "The shortest distance between an atom of the substrate and one of the film.", "interface_dipole_eV": "How far joining raises the film's levels against the substrate's, from where a common vacuum level puts them."}, "search": ["the learned potential PET-MAD, with D3's dispersion, relaxed 32 placings, and has a work of separation of 1.39 J/m² for this one", "CaO ends, before relaxing and in one cell of its face, in CaO, CaO at 2.4 Å", "AlN ends, before relaxing and in one cell of its face, in AlN, AlN at 0.9 Å, AlN at 2.7 Å"], "other_endings": [], "bonding": "shortest distance across 1.91 Å (Al–O, the film's atom first); contacts within 1.17 times their covalent radii and 0.7 Å of both atoms' shortest: Al–O 4.4 per nm² at 1.91 Å, N–Ca 4.4 per nm² at 2.37 Å, Al–Ca 2.2 per nm² at 3.05 Å", "structure": {"cell_A": [[3.389, 3.389, 0.0], [-6.778, 6.778, 0.0], [0.0, 0.0, 50.4]], "symbols": "Ca O Ca O Ca O Ca O Ca O Ca O Ca O Ca O Ca O Ca O Ca O Ca O Ca O Ca O Ca O Ca O Ca O Ca O Ca O Ca O Ca O Ca O Ca O Ca O Ca O Ca O Ca O Ca O Ca O Ca O Ca O Ca O Al N Al N Al N Al N Al N Al N Al N Al N Al N Al N Al N Al N Al N Al N Al N Al N Al N Al N Al N Al N Al N Al N Al N Al N Al N Al N Al N Al N Al N Al N Al N Al N Al N Al N Al N Al N Al N Al N Al N Al N Al N Al N", "substrate_atoms": 64, "positions_from_the_learned_potential_A": [[-1.69, 5.08, 7.1], [-0.0, 6.78, 7.13], [0.0, 6.78, 9.46], [-1.7, 5.08, 9.47], [-1.69, 5.08, 11.85], [-3.39, 3.39, 11.85], [-3.39, 3.39, 14.25], [-1.69, 5.08, 14.25], [-1.69, 5.08, 16.65], [-3.39, 3.39, 16.65], [-3.39, 3.39, 19.04], [-1.69, 5.08, 19.04], [-1.7, 5.07, 21.47], [-0.02, 6.76, 21.52], [-0.02, 6.75, 23.88], [-1.75, 5.03, 23.64], [-1.69, 8.47, 7.1], [-3.39, 6.78, 7.13], [-3.39, 6.78, 9.46], [-1.7, 8.47, 9.47], [-5.08, 5.08, 11.85], [-3.39, 6.78, 11.85], [-3.39, 6.78, 14.25], [-5.08, 5.08, 14.25], [-5.08, 5.08, 16.65], [-3.39, 6.78, 16.65], [-3.39, 6.78, 19.04], [-5.08, 5.08, 19.04], [-5.08, 5.09, 21.38], [-3.39, 6.79, 21.42], [-3.42, 6.82, 24.13], [-5.16, 5.25, 24.44], [-5.08, 8.47, 7.1], [-3.39, 10.16, 7.13], [-3.39, 10.17, 9.46], [1.69, 1.69, 9.47], [1.69, 1.69, 11.85], [-6.78, 6.78, 11.85], [-3.39, 10.17, 14.25], [1.69, 1.69, 14.25], [-5.08, 8.47, 16.65], [-6.78, 6.78, 16.65], [-3.39, 10.17, 19.04], [1.69, 1.69, 19.04], [-5.08, 8.48, 21.43], [0.0, 0.01, 21.44], [0.02, 0.02, 23.75], [1.7, 1.7, 23.62], [1.7, 5.08, 7.1], [-0.0, 3.39, 7.13], [0.0, 3.39, 9.46], [1.69, 5.08, 9.47], [1.69, 5.08, 11.85], [0.0, 3.39, 11.85], [0.0, 3.39, 14.25], [1.69, 5.08, 14.25], [-1.69, 1.69, 16.65], [0.0, 3.39, 16.65], [0.0, 3.39, 19.04], [1.69, 5.08, 19.04], [-1.69, 1.7, 21.38], [0.01, 3.39, 21.42], [0.05, 3.36, 24.12], [-1.54, 1.63, 24.43], [-3.0, 6.06, 43.11], [-4.24, 4.81, 43.3], [-0.08, 6.71, 42.54], [-1.41, 5.38, 42.47], [-1.8, 5.0, 40.62], [-3.12, 3.67, 40.65], [1.04, 5.58, 39.79], [-0.29, 4.24, 39.79], [-2.92, 6.13, 37.97], [-4.25, 4.8, 37.97], [-0.1, 6.7, 37.09], [-1.43, 5.37, 37.1], [-1.79, 5.0, 35.28], [-3.12, 3.67, 35.28], [1.03, 5.57, 34.4], [-0.3, 4.24, 34.41], [-2.92, 6.13, 32.59], [-4.25, 4.8, 32.59], [-0.1, 6.7, 31.71], [-1.43, 5.37, 31.72], [-1.78, 5.01, 29.92], [-3.12, 3.67, 29.89], [1.07, 5.53, 29.11], [-0.28, 4.24, 29.09], [-2.91, 6.16, 27.26], [-4.24, 4.84, 27.3], [-0.18, 6.61, 26.92], [-1.39, 5.4, 26.5], [1.52, 1.54, 43.11], [0.28, 0.29, 43.3], [-2.34, 8.97, 42.54], [-3.67, 7.64, 42.47], [-4.06, 7.26, 40.62], [-5.38, 5.93, 40.65], [-1.22, 7.84, 39.79], [-2.55, 6.5, 39.79], [1.6, 1.62, 37.97], [0.27, 0.28, 37.97], [-2.36, 8.96, 37.09], [-3.69, 7.63, 37.1], [-4.05, 7.26, 35.28], [-5.38, 5.93, 35.28], [-1.23, 7.83, 34.4], [-2.56, 6.5, 34.41], [1.6, 1.62, 32.59], [0.27, 0.28, 32.59], [-2.36, 8.96, 31.71], [-3.69, 7.63, 31.72], [-4.07, 7.3, 29.89], [-5.42, 5.97, 29.89], [-1.27, 7.86, 29.11], [-2.56, 6.51, 29.09], [1.61, 1.62, 27.05], [0.25, 0.27, 26.96], [-2.3, 8.82, 26.25], [-3.65, 7.57, 26.36], [-0.74, 3.8, 43.11], [-1.98, 2.55, 43.3], [2.18, 4.46, 42.54], [0.85, 3.12, 42.47], [0.46, 2.74, 40.62], [-0.86, 1.41, 40.65], [3.3, 3.32, 39.79], [1.97, 1.98, 39.79], [-0.66, 3.88, 37.97], [-1.99, 2.54, 37.97], [2.16, 4.44, 37.09], [0.83, 3.11, 37.1], [0.47, 2.75, 35.28], [-0.86, 1.41, 35.28], [3.29, 3.31, 34.4], [1.96, 1.98, 34.41], [-0.66, 3.88, 32.59], [-1.99, 2.54, 32.59], [2.16, 4.44, 31.71], [0.83, 3.11, 31.72], [0.5, 2.72, 29.89], [-0.82, 1.38, 29.89], [3.29, 3.3, 28.89], [1.95, 1.97, 28.95], [-0.63, 3.88, 27.26], [-1.95, 2.55, 27.3], [2.03, 4.49, 26.25], [0.78, 3.14, 26.36]], "relaxed_positions_A": [[-1.69, 5.08, 7.1], [-0.0, 6.78, 7.13], [0.0, 6.78, 9.46], [-1.7, 5.08, 9.47], [-1.69, 5.08, 11.85], [-3.39, 3.39, 11.85], [-3.39, 3.39, 14.25], [-1.69, 5.08, 14.25], [-1.69, 5.08, 16.65], [-3.39, 3.39, 16.65], [-3.39, 3.39, 19.04], [-1.69, 5.08, 19.04], [-1.7, 5.08, 21.46], [-0.01, 6.76, 21.5], [-0.02, 6.76, 23.88], [-1.75, 5.02, 23.63], [-1.69, 8.47, 7.1], [-3.39, 6.78, 7.13], [-3.39, 6.78, 9.46], [-1.7, 8.47, 9.47], [-5.08, 5.08, 11.85], [-3.39, 6.78, 11.85], [-3.39, 6.78, 14.25], [-5.08, 5.08, 14.25], [-5.08, 5.08, 16.65], [-3.39, 6.78, 16.65], [-3.39, 6.78, 19.04], [-5.08, 5.08, 19.04], [-5.08, 5.09, 21.39], [-3.39, 6.79, 21.41], [-3.42, 6.83, 24.12], [-5.15, 5.24, 24.43], [-5.08, 8.47, 7.1], [-3.39, 10.16, 7.13], [-3.39, 10.17, 9.46], [1.69, 1.69, 9.47], [1.69, 1.69, 11.85], [-6.78, 6.78, 11.85], [-3.39, 10.17, 14.25], [1.69, 1.69, 14.25], [-5.08, 8.47, 16.65], [-6.78, 6.78, 16.65], [-3.39, 10.17, 19.04], [1.69, 1.69, 19.04], [-5.08, 8.48, 21.43], [0.0, 0.01, 21.43], [0.02, 0.02, 23.77], [1.69, 1.7, 23.62], [1.7, 5.08, 7.1], [-0.0, 3.39, 7.13], [0.0, 3.39, 9.46], [1.69, 5.08, 9.47], [1.69, 5.08, 11.85], [0.0, 3.39, 11.85], [0.0, 3.39, 14.25], [1.69, 5.08, 14.25], [-1.69, 1.69, 16.65], [0.0, 3.39, 16.65], [0.0, 3.39, 19.04], [1.69, 5.08, 19.04], [-1.69, 1.7, 21.39], [0.01, 3.39, 21.41], [0.04, 3.36, 24.12], [-1.54, 1.63, 24.43], [-2.99, 6.05, 43.12], [-4.24, 4.81, 43.31], [-0.08, 6.71, 42.55], [-1.41, 5.38, 42.49], [-1.8, 4.99, 40.63], [-3.12, 3.67, 40.67], [1.04, 5.57, 39.8], [-0.29, 4.24, 39.8], [-2.92, 6.13, 37.99], [-4.25, 4.8, 37.98], [-0.1, 6.7, 37.1], [-1.43, 5.36, 37.11], [-1.79, 5.0, 35.3], [-3.12, 3.67, 35.29], [1.03, 5.57, 34.41], [-0.3, 4.24, 34.42], [-2.92, 6.13, 32.6], [-4.25, 4.8, 32.6], [-0.1, 6.7, 31.72], [-1.43, 5.36, 31.73], [-1.79, 5.01, 29.93], [-3.12, 3.67, 29.9], [1.07, 5.53, 29.12], [-0.28, 4.23, 29.1], [-2.92, 6.16, 27.27], [-4.24, 4.84, 27.31], [-0.18, 6.61, 26.92], [-1.39, 5.41, 26.5], [1.52, 1.53, 43.12], [0.28, 0.29, 43.31], [-2.34, 8.97, 42.55], [-3.67, 7.64, 42.49], [-4.06, 7.25, 40.63], [-5.38, 5.93, 40.67], [-1.22, 7.83, 39.8], [-2.55, 6.5, 39.8], [1.6, 1.61, 37.99], [0.27, 0.28, 37.98], [-2.36, 8.96, 37.1], [-3.69, 7.62, 37.11], [-4.05, 7.26, 35.3], [-5.38, 5.93, 35.29], [-1.23, 7.83, 34.41], [-2.56, 6.49, 34.42], [1.6, 1.61, 32.6], [0.27, 0.28, 32.6], [-2.36, 8.96, 31.72], [-3.69, 7.62, 31.73], [-4.07, 7.29, 29.9], [-5.42, 5.97, 29.9], [-1.27, 7.86, 29.12], [-2.56, 6.51, 29.1], [1.6, 1.62, 27.06], [0.25, 0.26, 26.96], [-2.3, 8.82, 26.26], [-3.65, 7.58, 26.36], [-0.73, 3.79, 43.12], [-1.98, 2.55, 43.31], [2.18, 4.45, 42.55], [0.85, 3.12, 42.49], [0.46, 2.73, 40.63], [-0.86, 1.41, 40.67], [3.3, 3.31, 39.8], [1.97, 1.98, 39.8], [-0.66, 3.87, 37.99], [-1.99, 2.54, 37.98], [2.16, 4.44, 37.1], [0.83, 3.11, 37.11], [0.47, 2.74, 35.3], [-0.86, 1.41, 35.29], [3.29, 3.31, 34.41], [1.96, 1.98, 34.42], [-0.66, 3.87, 32.6], [-1.99, 2.54, 32.6], [2.16, 4.44, 31.72], [0.83, 3.11, 31.73], [0.5, 2.72, 29.9], [-0.82, 1.38, 29.9], [3.29, 3.3, 28.9], [1.95, 1.97, 28.96], [-0.63, 3.88, 27.26], [-1.95, 2.55, 27.31], [2.03, 4.49, 26.26], [0.78, 3.14, 26.36]], "largest_force_eV_per_A": 0.046}, "run_times": ["structure search with the learned potential PET-MAD and D3 (148 atoms): 230 s on 16 vCPUs (AMD EPYC).", "r²SCAN+rVV10 potentials and edges of a bulk crystal in our DFT code, 2 runs (2 to 4 atoms): 4 s each on 16 vCPUs (AMD EPYC).", "HSE06 band edges of a bulk crystal in our DFT code, 2 runs (2 to 4 atoms): 8 to 9 s each on 16 vCPUs (AMD EPYC, Intel Xeon).", "r²SCAN+rVV10 relaxation of a slab in our DFT code, 3 runs (64 to 148 atoms): 42 to 134 s each on 16 vCPUs (AMD EPYC, Intel Xeon).", "r²SCAN+rVV10 single point of a slab in our DFT code, 3 runs (64 to 148 atoms): 17 to 108 s each on 16 vCPUs (AMD EPYC)."]}